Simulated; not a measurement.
{"formula": "Nb5Co4P4", "space_group": "I4/m", "property": "Bader charges", "method": {"name": "r²SCAN, with Bader's analysis of the density", "program": "our DFT code", "known_error": "In our tests on over 100 crystals, our DFT code's and VASP's mean charges of an element differed by 0.01 e in the median, and by about 0.3 e at most, in perchlorates, where our DFT code's match a calculation with all the electrons."}, "notes": ["Sites are numbered by element in the order of the structure's list, and are given only where an element's atoms differ by 0.05 e or more.", "A Bader charge is not an oxidation state: in a salt it's usually smaller, and in an alloy it also counts how the atoms share the space.", "Our own script averages the atoms' charges, and gives any maximum of the density on a bond between two like atoms of a non-metal or metalloid to those atoms.", "Electrons between the atoms, as in an electride, count as an atom's unless the density has a maximum there.", "The remaining notes are on the crystal's structure and ground state.", "r²SCAN can give a metal moments that are too large, or that the real one lacks, and can choose the wrong order."], "caution": "The crystal's structure or ground state is in some doubt; see the notes after the results.", "values": {"mean_charges_e": {"Nb": 1.02, "Co": 0.01, "P": -1.28}, "charges_of_unlike_sites_e": {"Nb1": 0.7, "Nb2": 1.1}, "mean_basin_volumes_Å3": {"Nb": 13.8, "Co": 10.4, "P": 15.3}}, "structure": {"cell": {"a": 9.894, "c": 3.519}, "sites": [["Nb", "2a", 0, 0, 0], ["Nb", "8h", 0.3033, 0.3695, 0], ["Co", "8h", 0.1036, 0.5769, 0], ["P", "8h", 0.0565, 0.2607, 0]], "relaxed_in": "r²SCAN", "starting_structure": "a guess, made by putting other elements into another crystal's structure, and relaxing or resizing it with learned potentials"}, "ground_state": {"method": "r²SCAN", "program": "our DFT code", "energy_above_hull_meV_per_atom": 0, "magnetic_order": "ferromagnetic", "kind_of_order_is_decided_in_this_method": false}, "notes_on_the_results": {"notes": ["The remaining notes are on the crystal's structure and ground state.", "The magnetic order is undecided, since the lowest states are too close to rank with confidence."]}, "run_times": {"this_property": ["Our DFT code, r²SCAN single point with Bader charges (13 atoms, 648 k-points, spin-polarised): 55 s on 16 vCPUs (AMD EPYC)."]}}